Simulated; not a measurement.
{"formula": "BaAl2P2", "space_group": "P2_1/m", "property": "band gap", "method": {"name": "HSE06, without phonons or spin–orbit coupling, but for the values that name the coupling", "program": "dft", "known_error": "In our tests on 27 semiconductors to which it gave under 1 eV, HSE06 missed the measured gap by 0.2 eV on average."}, "notes": ["HSE06's band edges were sought on its k-mesh, at points where the ground state's bands lie at or near their edges, and where its own levels pointed to a narrower gap. So a place that symmetry doesn't fix is usually taken from those bands, and is only rough.", "Coordinates of k are in the reciprocal axes of the conventional cell."], "structure": {"cell": {"a": 9.715, "b": 3.968, "c": 12.589, "beta": 92.52}, "sites": [["Ba", "2e", 0.0545, 0.25, 0.3447], ["Ba", "2e", 0.6502, 0.25, 0.9042], ["Al", "2e", 0.0503, 0.25, 0.9078], ["Al", "2e", 0.262, 0.25, 0.7788], ["Al", "2e", 0.4663, 0.25, 0.3409], ["Al", "2e", 0.6796, 0.25, 0.4652], ["P", "2e", 0.0982, 0.25, 0.0973], ["P", "2e", 0.193, 0.25, 0.59], ["P", "2e", 0.5975, 0.25, 0.1764], ["P", "2e", 0.6803, 0.25, 0.656]], "relaxed_in": "r²SCAN", "starting_structure": "a guess, made by putting other elements into another crystal's structure, and relaxing or resizing it with learned potentials"}, "values": {"band_gap_eV": 0.57, "gap_type": "indirect", "valence_top_at": "near k = (0.39, 0.03, 0.27)", "conduction_bottom_at": "Γ", "least_direct_gap_eV": 0.78, "least_direct_gap_at": "near k = (0.29, 0, 0.16)", "band_gap_with_spin_orbit_eV": 0.55}, "ground_state": {"method": "r²SCAN", "program": "dft", "energy_above_hull_meV_per_atom": 55, "band_gap_eV": 0.29, "magnetic_order": "none"}, "notes_on_the_results": {"notes": ["At their nearest, the two edges' k-points lie 0.29 Å⁻¹ apart.", "The gap with spin–orbit coupling is HSE06's, less the 0.02 eV that the coupling takes from the gap in r²SCAN on this structure.", "The remaining notes are on the crystal's structure and ground state.", "Another structure of this formula, one built by analogy with a form of BaGa₂P₂, in space group P2_1/c, lies 36 meV per atom below the crystal."]}, "run_times": {"this_property": ["HSE06 single point with band energies, 3 runs (20 atoms, 36 k-points): from 22 s (bands at 10 k-points) to 26 s (bands at 5 k-points) on 32 vCPUs (AMD EPYC), summing to 72 s.", "r²SCAN+SOC single point with band energies (20 atoms, 36 k-points, with a search for the band edges over many further k-points): 41 s on 16 vCPUs (AMD EPYC).", "Together these used 49 vCPU-minutes.", "Of these, the runs added for a study of the band edges with spin–orbit coupling (methods run: r²SCAN+SOC) used 11 vCPU-minutes.", "A calculation may also rest on runs that weren't added for it."]}}